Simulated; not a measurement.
{"material": "R-3m RbHoO₂(0001) on Pmmm KAuO₂(011)", "family": "junctions of semiconductors and insulators", "design": {"substrate": "KAuO2", "film": "RbHoO2", "fit": 1}, "method": "One abrupt interface between two stoichiometric slabs in vacuum, at 0 K, with the film strained to the substrate. Indices are on the axes of each space group's standard setting. Each crystal was relaxed beforehand in r²SCAN+rVV10 in VASP. The learned potential PET-MAD ranked its faces and endings, and with D3 chose the arrangement, and but for magnetic metals and some other magnets set the film's thinning and inner displacements and each slab's far face, which DFT holds as they are. r²SCAN+rVV10 in our DFT code (PAW, 480 eV, dipole correction) relaxed up to 6 Å on each side of the interface, and the same atoms of each slab alone, for up to three pairs of endings. The values are those of the pair with the highest work of separation less the cost of its two cuts, which is the potential's less what the bare slabs gain in DFT. Band edges are those of the unstrained bulk crystals in HSE06, plus any spin–orbit shift from r²SCAN in VASP, lined up by the atoms' potentials in each slab's middle, and followed to the interface along any field there.", "check_against_measurements": {"summary": "The valence offsets were compared with published measurements on 103 pairs, whatever face was measured, and the conduction offsets on 40, many of them derived from measured gaps. They were 0.91 and 0.93 eV off (root mean square). Half of the valence offsets were within 0.38 eV, but 19 missed by over 1 eV, and the worst by 3.9 eV. Sorted afterwards, those with a face that is said to be made neutral by a partly filled plane, or with a warning of a field, did no better than predicting no change, and those with a gap of over 6 eV were about 1.2 eV off. The work and the dipole are unchecked. About a fifth of the library was added after this comparison: most of its magnets, ordered alloys and semimetals, every crystal of over 24 atoms, and those with Pr, Nd or a noble gas.", "properties": {"valence offset": {"bar": "missed, with a mean error in a change of 0.92 eV, against a bar of 0.35 and 1.76 for predicting no change", "least_change_taken_as_resolved": "0.95 eV"}, "conduction offset": {"bar": "missed, with a mean error in a change of 0.70 eV, against a bar of 0.35 and 1.42 for predicting no change", "least_change_taken_as_resolved": "0.95 eV"}}}, "known_limit": "Where our DFT code holds a lanthanide's 4f shell in the core, it uses pslibrary's PAW files with an added f projector. That projector was set by agreement with VASP, so a repeat in VASP isn't wholly independent.", "warnings": ["The 4f electrons of Ho are held in the core, as for a trivalent atom, by pslibrary's PAW files with an added f projector that was set by agreement with VASP.", "Nothing tests how far the two crystals would react in time, or whether this interface could be grown. Other faces, endings or oxygen contents can give very different values."], "caution": "Some of these results are doubtful; see the notes after them.", "substrate": {"formula": "KAuO2", "space_group": "Pmmm", "lattice_lengths_A": [3.025, 3.519, 5.806], "face": "(011)", "cells_in_the_ending": 1, "outer_planes_before_relaxing": "O, KAu at 0.7 Å, O at 1.4 Å", "on_the_relaxed_bare_face": "each element's outermost atom lies at a depth of 0.0 Å for O, 0.5 Å for Au and 0.5 Å for K", "hse06_gap_eV": 2.9, "r2scan_rvv10_gap_without_spin_orbit_coupling_eV": 1.52, "spin_orbit_coupling_included": true, "bare_ionisation_energy_eV": 6.01, "bare_electron_affinity_eV": 3.11}, "film": {"formula": "RbHoO2", "space_group": "R-3m", "lattice_lengths_A": [3.446, 3.446, 19.424], "face": "(0001)", "cells_in_the_ending": 2, "outer_planes_before_relaxing": "Rb, O₂ at 2.1 Å", "on_the_relaxed_bare_face": "each element's outermost atom lies at a depth of 0.0 Å for Rb, 1.8 Å for O and 2.9 Å for Ho", "note": "The lattice lengths are the unstrained crystal's, and the bare levels the strained film's.", "hse06_gap_eV": 5.06, "r2scan_rvv10_gap_without_spin_orbit_coupling_eV": 4.07, "spin_orbit_coupling_included": true, "bare_ionisation_energy_eV": 2.23, "bare_electron_affinity_eV": -2.84}, "fit": "4 cells of RbHoO₂(0001) on 2 of KAuO₂(011), with [1-100] along [100], in 41.1 Å² and 112 atoms; the film is strained by +1.4% and −1.5% in the plane and +0.0% along its normal", "values": {"valence_offset_eV": 1.59, "conduction_offset_eV": 3.75, "work_of_separation_J_per_m2": 0.28, "shortest_distance_across_A": 3.16, "interface_dipole_eV": -2.2, "alignment": "staggered (type II), with the lower conduction edge in KAuO₂ and the higher valence edge in RbHoO₂"}, "standard_errors": {}, "definitions": {"valence_offset_eV": "The film's valence edge less the substrate's.", "conduction_offset_eV": "The film's conduction edge less the substrate's.", "work_of_separation_J_per_m2": "The energy to part the interface into two relaxed slabs, with the film still strained.", "shortest_distance_across_A": "The shortest distance between an atom of the substrate and one of the film.", "interface_dipole_eV": "How far joining raises the film's levels against the substrate's, from where a common vacuum level puts them."}, "search": ["the learned potential PET-MAD, with D3's dispersion, relaxed 32 placings, and has a work of separation of 0.49 J/m² for this one", "KAuO₂ ends, before relaxing and in one cell of its face, in O, KAu at 0.7 Å, O at 1.4 Å", "RbHoO₂(0001) is made neutral by a partly filled outer plane, and ends, before relaxing and in 2 cells of its face, in Rb, O₂ at 2.1 Å", "the potential has no spin, and was given Y in place of Ho"], "other_endings": [], "bonding": "shortest distance across 3.16 Å (Rb–O, the film's atom first); contacts within 1.17 times their covalent radii and 0.7 Å of both atoms' shortest: Rb–O 4.9 per nm² at 3.16–3.17 Å, Rb–Au 4.9 per nm² at 3.69–3.72 Å, Rb–K 2.4 per nm² at 4.06 Å", "structure": {"cell_A": [[6.05, 0.0, 0.0], [0.0, 6.789, 0.0], [0.0, 0.0, 57.6]], "symbols": "O K Au O O K Au O O K Au O O K Au O O K Au O O K Au O O K Au O O K Au O O K Au O O K Au O O K Au O O K Au O O K Au O O K Au O O K Au O O K Au O Rb O O Ho Ho O O Rb Rb O O Ho Ho O O Rb Rb O O Ho Ho O O Rb Rb O O Ho Ho O O Rb Rb O O Ho Ho O O Rb Rb O O Ho Ho O O Rb", "substrate_atoms": 64, "positions_from_the_learned_potential_A": [[1.52, 1.45, 6.79], [0.01, 6.14, 7.35], [0.0, 2.68, 7.25], [1.52, 3.92, 7.75], [1.51, 6.4, 9.69], [0.0, 4.16, 10.27], [0.0, 0.76, 10.34], [1.51, 1.93, 10.97], [1.51, 4.59, 12.61], [0.0, 2.33, 13.3], [0.0, 5.73, 13.3], [1.51, 0.08, 13.99], [1.51, 2.76, 15.62], [0.0, 0.51, 16.31], [0.0, 3.9, 16.31], [1.51, 5.04, 17.0], [1.51, 0.94, 18.63], [0.0, 5.47, 19.32], [0.0, 2.08, 19.32], [1.51, 3.22, 20.01], [1.51, 5.9, 21.64], [0.0, 3.65, 22.33], [0.0, 0.25, 22.33], [1.51, 1.4, 23.02], [1.51, 4.04, 24.71], [6.05, 1.82, 25.31], [6.04, 5.22, 25.32], [1.51, 6.38, 25.98], [1.5, 2.1, 28.07], [6.04, 6.66, 28.22], [6.04, 3.35, 28.57], [1.52, 4.57, 29.07], [4.54, 1.45, 6.79], [3.03, 6.14, 7.35], [3.03, 2.68, 7.25], [4.54, 3.92, 7.75], [4.54, 6.4, 9.69], [3.03, 4.16, 10.27], [3.03, 0.76, 10.34], [4.54, 1.93, 10.97], [4.54, 4.59, 12.61], [3.02, 2.33, 13.3], [3.02, 5.73, 13.3], [4.54, 0.08, 13.99], [4.54, 2.76, 15.62], [3.02, 0.51, 16.31], [3.02, 3.9, 16.31], [4.54, 5.04, 17.0], [4.54, 0.94, 18.63], [3.02, 5.47, 19.32], [3.02, 2.08, 19.32], [4.54, 3.22, 20.01], [4.54, 5.9, 21.64], [3.02, 3.65, 22.33], [3.02, 0.25, 22.33], [4.54, 1.4, 23.02], [4.53, 4.04, 24.7], [3.02, 1.82, 25.3], [3.02, 5.21, 25.32], [4.53, 6.38, 25.98], [4.53, 2.1, 28.06], [3.02, 6.67, 28.16], [3.02, 3.35, 28.52], [4.52, 4.58, 29.05], [3.34, 5.07, 50.81], [5.16, 5.07, 48.87], [2.26, 3.37, 48.97], [1.15, 5.07, 47.88], [4.21, 3.37, 47.72], [3.15, 5.07, 46.6], [0.19, 3.37, 46.65], [2.15, 3.38, 44.55], [5.18, 5.07, 44.55], [4.17, 3.38, 42.45], [1.15, 5.07, 42.45], [0.14, 3.38, 41.31], [3.16, 5.07, 41.31], [2.15, 3.38, 40.17], [5.18, 5.07, 40.17], [1.15, 5.07, 38.07], [4.17, 3.38, 38.07], [3.17, 5.08, 36.09], [0.08, 3.38, 36.04], [5.18, 5.08, 34.77], [2.12, 3.38, 34.92], [1.16, 5.08, 33.8], [4.07, 3.37, 33.72], [3.02, 5.05, 31.78], [3.34, 1.68, 50.81], [5.16, 1.68, 48.87], [2.26, 6.77, 48.97], [1.15, 1.68, 47.88], [4.21, 6.77, 47.72], [3.15, 1.68, 46.6], [0.19, 6.77, 46.65], [2.15, 6.77, 44.55], [5.18, 1.68, 44.55], [4.17, 6.77, 42.45], [1.15, 1.68, 42.45], [0.14, 6.77, 41.31], [3.16, 1.68, 41.31], [2.15, 6.77, 40.17], [5.18, 1.68, 40.17], [1.15, 1.68, 38.07], [4.17, 6.77, 38.07], [3.16, 1.68, 36.09], [0.08, 6.77, 36.04], [5.18, 1.68, 34.78], [2.12, 6.77, 34.91], [1.16, 1.68, 33.8], [4.07, 6.78, 33.71], [3.01, 1.7, 31.81]], "relaxed_positions_A": [[1.52, 1.45, 6.79], [0.01, 6.14, 7.35], [0.0, 2.68, 7.25], [1.52, 3.92, 7.75], [1.51, 6.4, 9.69], [0.0, 4.16, 10.27], [0.0, 0.76, 10.34], [1.51, 1.93, 10.97], [1.51, 4.59, 12.61], [0.0, 2.33, 13.3], [0.0, 5.73, 13.3], [1.51, 0.08, 13.99], [1.51, 2.76, 15.62], [0.0, 0.51, 16.31], [0.0, 3.9, 16.31], [1.51, 5.04, 17.0], [1.51, 0.94, 18.63], [0.0, 5.47, 19.32], [0.0, 2.08, 19.32], [1.51, 3.22, 20.01], [1.51, 5.9, 21.64], [0.0, 3.65, 22.33], [0.0, 0.25, 22.33], [1.51, 1.4, 23.02], [1.51, 4.04, 24.69], [6.05, 1.82, 25.38], [6.04, 5.21, 25.33], [1.51, 6.37, 26.0], [1.5, 2.11, 27.98], [6.04, 6.65, 28.31], [6.04, 3.35, 28.51], [1.52, 4.56, 29.02], [4.54, 1.45, 6.79], [3.03, 6.14, 7.35], [3.03, 2.68, 7.25], [4.54, 3.92, 7.75], [4.54, 6.4, 9.69], [3.03, 4.16, 10.27], [3.03, 0.76, 10.34], [4.54, 1.93, 10.97], [4.54, 4.59, 12.61], [3.02, 2.33, 13.3], [3.02, 5.73, 13.3], [4.54, 0.08, 13.99], [4.54, 2.76, 15.62], [3.02, 0.51, 16.31], [3.02, 3.9, 16.31], [4.54, 5.04, 17.0], [4.54, 0.94, 18.63], [3.02, 5.47, 19.32], [3.02, 2.08, 19.32], [4.54, 3.22, 20.01], [4.54, 5.9, 21.64], [3.02, 3.65, 22.33], [3.02, 0.25, 22.33], [4.54, 1.4, 23.02], [4.53, 4.04, 24.69], [3.02, 1.82, 25.34], [3.02, 5.21, 25.33], [4.53, 6.37, 26.0], [4.53, 2.11, 27.97], [3.02, 6.66, 28.2], [3.02, 3.34, 28.48], [4.52, 4.56, 29.01], [3.34, 5.07, 50.77], [5.15, 5.07, 48.83], [2.26, 3.37, 48.93], [1.15, 5.07, 47.84], [4.2, 3.37, 47.69], [3.15, 5.07, 46.56], [0.19, 3.37, 46.61], [2.15, 3.37, 44.51], [5.18, 5.07, 44.51], [4.17, 3.37, 42.41], [1.15, 5.07, 42.41], [0.14, 3.37, 41.27], [3.16, 5.07, 41.27], [2.15, 3.37, 40.13], [5.17, 5.07, 40.13], [1.14, 5.07, 38.03], [4.17, 3.37, 38.03], [3.18, 5.07, 35.98], [0.08, 3.37, 35.92], [5.18, 5.07, 34.71], [2.12, 3.38, 34.87], [1.17, 5.07, 33.76], [4.06, 3.37, 33.66], [3.0, 5.04, 31.76], [3.34, 1.68, 50.77], [5.15, 1.68, 48.83], [2.26, 6.77, 48.93], [1.15, 1.67, 47.84], [4.2, 6.77, 47.69], [3.15, 1.67, 46.56], [0.19, 6.77, 46.61], [2.15, 6.77, 44.51], [5.18, 1.68, 44.51], [4.17, 6.77, 42.41], [1.15, 1.68, 42.41], [0.14, 6.77, 41.27], [3.16, 1.68, 41.27], [2.15, 6.77, 40.13], [5.17, 1.68, 40.13], [1.14, 1.68, 38.03], [4.17, 6.77, 38.03], [3.17, 1.67, 35.98], [0.08, 6.77, 35.92], [5.18, 1.68, 34.73], [2.13, 6.77, 34.86], [1.17, 1.68, 33.75], [4.07, 6.77, 33.65], [3.01, 1.7, 31.82]], "largest_force_eV_per_A": 0.048}, "notes_on_the_results": {"warnings": ["Alone, the slab of RbHoO₂ has states deep in its gap, as a face that isn't fully reconstructed does. Its bare levels, the dipole and the work may therefore be far from a real surface's, and so may the line-up where the crystals hardly bond."]}, "run_times": ["structure search with the learned potential PET-MAD and D3 (112 atoms): 308 s on 16 vCPUs (AMD EPYC).", "r²SCAN+rVV10 potentials and edges of a bulk crystal in our DFT code, 2 runs (4 atoms): 5 s each on 16 vCPUs (AMD EPYC).", "HSE06 band edges of a bulk crystal in our DFT code (4 atoms): 8 s on 16 vCPUs (Intel Xeon).", "HSE06 band edges of a bulk crystal in our DFT code (4 atoms): 18 s on 16 vCPUs (AMD EPYC).", "r²SCAN+rVV10 relaxation of a slab in our DFT code, 3 runs (48 to 112 atoms): 131 to 1,523 s each on 16 vCPUs (Intel Xeon).", "r²SCAN+rVV10 single point of a slab in our DFT code, 3 runs (48 to 112 atoms): 40 to 309 s each on 16 vCPUs (AMD EPYC, Intel Xeon)."]}